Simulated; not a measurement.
{"property": "local vibrational modes of a defect", "host": "Hf₀.₅Zr₀.₅O₂ in hafnia's polar orthorhombic form, with Hf and Zr in alternate (001) planes", "formula": "HfZrO4", "defect": "an interstitial H paired with an interstitial H", "symbol": "H_i–H_i", "charge": "0", "space_group_of_the_host": "Pc", "series": ["Local modes of an interstitial H paired with another defect, in Hf₀.₅Zr₀.₅O₂ in hafnia's polar orthorhombic form, with Hf and Zr in alternate (001) planes", "Local modes of H_i–H_i in Hf₀.₅Zr₀.₅O₂ in hafnia's polar orthorhombic form, with Hf and Zr in alternate (001) planes, by charge", "Local modes of H_i–H_i(0) across hosts"], "method": "Every value is calculated by DFT, and not measured, in the plane-wave PAW program VASP 6.6.1, and is in the meta-GGA r²SCAN unless it's under another method's name. The cell has 96 sites, on the lattice of r²SCAN in our DFT code, with one mean-value k-point, a cutoff of 500 eV and the PAW files H_GW, Hf_sv_GW, O_GW_new and Zr_sv_GW. Each run began with a rough one in PBEsol. The form and spin that it starts from were the lowest at this charge in HSE06, in a search of many sites, shapes and spins in our DFT code, on an earlier build, in which this charge is stable for some Fermi levels. That leaves out states whose carrier spreads into the host's bands. Such a search misses a lower form in about 4% of cases. r²SCAN relaxed that start, and moved each light atom (H#2 and H#1) by ±0.02 Å along three axes. The other force constants began as the perfect supercell's in r²SCAN, with guessed springs for new bonds. Those that a local mode needs were then calculated, by further moves along it, until at least 95% of it lay along calculated moves. That analysis is by our own code. To compare methods, the screened hybrid HSE06 and the GGAs PBEsol and RPBE were each set to relax the defect in that cell, and to move it there along the highest of those modes, up to three (only the highest of a degenerate set), allowing for a small change in their shape. All keep that one lattice. Each method's own would change its values. A stretch's anharmonic levels solve Schrödinger's equation on r²SCAN's curve along that mode alone. That leaves out its coupling to bends, rotation and the neighbours' own motion, which matters most for H between two atoms or in a strong hydrogen bond. There is no dispersion term, spin–orbit coupling, temperature or zero-point expansion of the lattice.", "lab_check": "For modes of H, r²SCAN passed a check against 43 measured lines, mostly stretches, in Si, Ge, III–V and II–VI compounds and oxides. Taking the anharmonic fundamental where one is given, it was 3.3% off on average and 12% at worst, and its changes between defects in one host were 15% off, with the right sign in all 61 that were over 3%. Ten of those stretches have only a harmonic value, which was 5% too high on average. With the same anharmonic shifts, HSE06 was about 4% off (mostly too high), PBEsol 6% (mostly too low) and RPBE 3%. Over both H and heavier atoms, 45 isotope shifts were 4.6% off. Most of the measured lines were read in abstracts, reviews and tables, and no mode in a gap of the host's bands was among them.", "known_error": "In 95 defects in oxides, nitrides and other crystals with wide gaps, a cell of about twice this size changed local modes by 0.5% on average and 2.6% at most, but for one that relaxed otherwise. A 2×2×2 k-mesh changed those of about 120 defects by 0.2% on average and 3% at most. Harder PAW files at 950 eV changed 115 defects' modes by 0.5% on average and 7% at most. Moving every atom changed three defects' by at most 0.2%. A mode near a band's edge can count as local in one cell and not in another, and one can be missed if it's weakly localised, above all in a gap, or if it lies mostly on a displaced neighbour. Under 1,000 cm⁻¹ HSE06's values, which come from its forces, are now and then rough. ", "definitions": "A local mode here lies outside the perfect crystal's phonon bands (over 1% above their top, or in a gap and 2.5% clear of them), and has at least 30% of its kinetic energy on the light atoms and their neighbours. The defect's other atoms may have modes of their own, which are given apart, and only where they were calculated and lie over 2% above the bands. The point group is that of the atoms within about 3 Å of the defect, to 0.05 Å. Modes that it makes degenerate are given as one, at their mean, since the cell's shape and its k-points can split them, and can lower the point group too. Wavenumbers are harmonic unless they're called anharmonic, and are for each element's commonest isotope. Whether a mode shows in infrared absorption or Raman scattering isn't calculated. A light atom's force constants and own wavenumbers are with every other atom held, along its three principal axes, and aren't lines of a spectrum. Its quartiles are those of the wavenumbers among which its kinetic energy along that axis is shared once all atoms move. Inside the host's bands these are rough, since they rest mostly on the perfect crystal's force constants, and are no sharp lines. A small v is a vacancy.", "structure_in_r²SCAN": {"shape": "One H lies between the sites, with 1 H at 0.74 Å and 1 O at 1.66 Å. One H lies between the sites, with 1 H at 0.74 Å, 1 O at 1.73 Å and 1 Zr at 2.08 Å. Those two atoms are 0.74 Å apart.", "point_group": "C1", "atoms_Å": {"H#1": "0.000 0.000 0.000", "H#2": "0.577 -0.376 0.280", "Zr#3": "0.011 -0.375 2.281", "Hf#4": "-2.330 -0.387 -0.276", "Hf#5": "0.338 2.384 -0.285", "Hf#6": "0.356 -2.744 -0.255", "Hf#7": "3.016 -0.393 -0.273"}, "largest_force_left_eV/Å": 0.007}, "electrons_in_r²SCAN": {"net_spin_μB": 0, "least_gap_within_one_spin_at_the_k_point_eV": 4.49, "energies_of_other_net_spins_above_it_unrelaxed_eV": {"2 μB": 4.59}}, "top_of_the_host's_phonon_bands_in_r²SCAN": "784 cm⁻¹, from the force constants of a perfect cell of 144 sites. Those lack the long-range field of the longest longitudinal optical waves, which may lie higher, or in a gap. Without that field a gap among the optical bands can also close, and a mode in it then isn't listed.", "local_modes": [{"r²SCAN_wavenumber_cm⁻¹": 4188, "degeneracy": 1, "lies": "434% above the host's phonon bands", "motion": "It mainly stretches H#1–H#2.", "shares_of_its_kinetic_energy": {"H#2": 0.51, "H#1": 0.49}, "moves_for_a_longest_of_1": {"H#1": "-0.77 0.49 -0.36", "H#2": "0.78 -0.50 0.37"}, "changes_of_bonds_with_those_moves": {"H#1–H#2": 1.98, "H#2–Zr#3": -0.14, "H#2–Hf#6": -0.34, "H#2–Hf#7": -0.69, "H#1–Zr#3": 0.44, "H#1–Hf#4": -0.71, "H#1–Hf#5": -0.41}, "isotopes_in_r²SCAN": [{"change": "D in place of H at H#2 and H#1", "wavenumber_cm⁻¹": 2963, "shift_cm⁻¹": -1225.2, "ratio_of_H's_to_D's": 1.414}], "anharmonic_in_r²SCAN": {"fundamental_cm⁻¹": 3941, "change_from_the_harmonic_%": -5.9, "first_overtone_cm⁻¹": 7632, "fundamental_with_D_cm⁻¹": 2840, "ratio_of_H's_to_D's": 1.388, "change_in_H#1–H#2_in_Å_and_energy_in_eV": ["-0.322 4.288", "-0.161 0.632", "0.000 0.000", "0.161 0.302", "0.322 0.899", "0.482 1.548", "0.643 2.163"], "notes": ["Of the terms that are left out, the neighbours' giving way to its mean pull would by itself lower it by roughly 1%."]}, "by_method_cm⁻¹": {"r²SCAN": 4188, "HSE06": 4247, "PBEsol": 3866, "RPBE": 4098}, "methods'_range_as_%_of_their_mean": 9.3}, {"r²SCAN_wavenumber_cm⁻¹": 1178, "degeneracy": 1, "lies": "50% above the host's phonon bands", "motion": "The H₂ molecule both rattles and turns, and its turning is far from harmonic.", "shares_of_its_kinetic_energy": {"H#2": 0.83, "H#1": 0.14}, "moves_for_a_longest_of_1": {"H#1": "-0.27 0.24 -0.17", "H#2": "0.10 0.22 -0.97"}, "changes_of_bonds_with_those_moves": {"H#2–Zr#3": 0.97, "H#2–Hf#7": -0.31, "H#1–Zr#3": 0.22, "H#1–Hf#4": -0.25, "H#1–Hf#5": -0.22}, "isotopes_in_r²SCAN": [{"change": "D in place of H at H#2 and H#1", "wavenumber_cm⁻¹": 850, "shift_cm⁻¹": -327.8, "ratio_of_H's_to_D's": 1.386}], "by_method_cm⁻¹": {"r²SCAN": 1178, "HSE06": 1175, "PBEsol": 1177, "RPBE": 1175}, "methods'_range_as_%_of_their_mean": 0.3}, {"r²SCAN_wavenumber_cm⁻¹": 964, "degeneracy": 1, "lies": "23% above the host's phonon bands", "motion": "The H₂ molecule mainly rattles as a whole.", "shares_of_its_kinetic_energy": {"H#1": 0.84, "H#2": 0.1}, "moves_for_a_longest_of_1": {"H#1": "0.70 0.70 0.10", "H#2": "0.34 0.07 0.01"}, "changes_of_bonds_with_those_moves": {"H#2–Hf#6": 0.1, "H#2–Hf#7": -0.33, "H#1–Hf#4": 0.82, "H#1–Hf#5": -0.78}, "isotopes_in_r²SCAN": [{"change": "D in place of H at H#2 and H#1", "no_value": "It then mixes with other modes, or no longer counts as local."}], "by_method_cm⁻¹": {"r²SCAN": 964, "HSE06": 967, "PBEsol": 953, "RPBE": 952}, "methods'_range_as_%_of_their_mean": 1.6}, {"r²SCAN_wavenumber_cm⁻¹": 950, "degeneracy": 1, "lies": "21% above the host's phonon bands", "motion": "The H₂ molecule mainly rattles as a whole.", "shares_of_its_kinetic_energy": {"H#2": 0.55, "H#1": 0.35}, "moves_for_a_longest_of_1": {"H#1": "-0.43 0.67 -0.06", "H#2": "-0.64 0.65 0.41"}, "changes_of_bonds_with_those_moves": {"H#2–Zr#3": -0.57, "H#2–Hf#6": 0.66, "H#2–Hf#7": 0.72, "H#1–Zr#3": 0.17, "H#1–Hf#4": -0.32, "H#1–Hf#5": -0.61}, "isotopes_in_r²SCAN": [{"change": "D in place of H at H#2 and H#1", "no_value": "It then mixes with other modes, or no longer counts as local."}]}], "light_atoms_in_r²SCAN": [{"atom": "H#2", "neighbours_Å": {"H#1": 0.743, "Zr#3": 2.08, "Hf#6": 2.437, "Hf#7": 2.501}, "principal_axes": [{"axis": "-0.77 0.51 -0.38", "force_constant_eV/Å²": 35.0, "own_wavenumber_cm⁻¹": 3073}, {"axis": "-0.42 0.04 0.91", "force_constant_eV/Å²": 4.49, "own_wavenumber_cm⁻¹": 1100}, {"axis": "0.48 0.86 0.19", "force_constant_eV/Å²": 1.71, "own_wavenumber_cm⁻¹": 679}], "harmonic_zero_point_energy_saved_by_D_meV": 77}, {"atom": "H#1", "neighbours_Å": {"H#2": 0.743, "Zr#3": 2.312, "Hf#4": 2.378, "Hf#5": 2.425}, "principal_axes": [{"axis": "-0.79 0.50 -0.36", "force_constant_eV/Å²": 33.5, "own_wavenumber_cm⁻¹": 3008}, {"axis": "0.52 0.85 0.05", "force_constant_eV/Å²": 3.18, "own_wavenumber_cm⁻¹": 927}, {"axis": "-0.33 0.15 0.93", "force_constant_eV/Å²": 1.23, "own_wavenumber_cm⁻¹": 576}], "harmonic_zero_point_energy_saved_by_D_meV": 71}], "bonds_by_method_Å": {"H#1–H#2": {"r²SCAN": 0.743, "HSE06": 0.745, "PBEsol": 0.776, "RPBE": 0.751}}, "host_crystal": {"primitive_cell_Å": ["0.0000 5.0511 0.0000", "-0.0077 0.0000 5.0781", "5.2654 0.0000 -0.0080"], "supercell_matrices": {"96 sites": [[0, 0, 2], [1, 2, 0], [-2, 0, 1]]}}, "run_times": ["r²SCAN relaxation, force constants and local modes, in VASP, in the small cell (98 atoms): 4,534 s on 16 vCPUs (AMD EPYC).", "HSE06 relaxation and displacements, in VASP, in the small cell (98 atoms): 7,068 s on 32 vCPUs (AMD EPYC).", "PBEsol relaxation and displacements, in VASP, in the small cell (98 atoms): 1,409 s on 16 vCPUs (AMD EPYC).", "RPBE relaxation and displacements, in VASP, in the small cell (98 atoms): 1,347 s on 16 vCPUs (AMD EPYC).", "r²SCAN single point at another spin, in VASP, in the small cell (98 atoms): 414 s on 16 vCPUs (AMD EPYC)."]}